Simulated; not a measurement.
{"formula": "BaSiB2Se6", "space_group": "P1", "property": "effective masses", "method": {"name": "r²SCAN without spin–orbit coupling or phonons, as the bare bands' conductivity masses, averaged over each edge's carriers at 300 K", "program": "The DFT code and BoltzTraP2 26.3.1", "known_error": "In our tests against HSE06 with spin–orbit coupling, r²SCAN's mean masses were 8% off for the electrons of 12 semiconductors and 13% off for the holes of nine, which were mostly too light."}, "notes": ["A carrier's mass is the harmonic mean over directions.", "The distance to the next band is the least at one k-point, among the states within 0.1 eV of the edge.", "Coordinates of k are in the reciprocal axes of the conventional cell.", "The remaining notes are on the crystal's structure and ground state.", "The gap in r²SCAN is typically 20 to 30% too narrow, by our tests."], "caution": "Some of these results are doubtful; see the notes after them.", "structure": {"cell": {"a": 6.141, "b": 6.246, "c": 6.328, "alpha": 102.12, "beta": 98.9, "gamma": 100.71}, "sites": [["Ba", "1a", 0, 0, 0], ["Si", "1a", 0.4552, 0.2033, 0.5976], ["B", "1a", 0.1884, 0.609, 0.4348], ["B", "1a", 0.6118, 0.468, 0.195], ["Se", "1a", 0.1268, 0.3177, 0.5481], ["Se", "1a", 0.3087, 0.5653, 0.1497], ["Se", "1a", 0.3971, 0.8675, 0.696], ["Se", "1a", 0.5681, 0.1563, 0.2666], ["Se", "1a", 0.7277, 0.4254, 0.895], ["Se", "1a", 0.8834, 0.7137, 0.3986]], "relaxed_in": "r²SCAN", "starting_structure": "a guess, made by putting other elements into another crystal's structure, and relaxing or resizing it with learned potentials"}, "values": {"electron_mass_mₑ": 0.61, "electron_masses_by_direction_mₑ": {"at 18° from the normal to the ab plane": 0.32, "at 14° from [1−10]": 0.86, "at 12° from [110]": 1.6}, "electron_density_of_states_mass_mₑ": 0.78, "effective_density_of_conduction_states_at_300_K_per_cm3": 1.7e+19, "conduction_bottom_at": "zone-boundary point k = (0, 0.5, −0.5)", "distance_to_the_next_conduction_band_eV": 0.32, "hole_mass_mₑ": 1.6, "hole_masses_by_direction_mₑ": {"at 22° from [111]": 0.73, "at 16° from [1−11]": 2.9, "at 17° from [10−1]": 4.8}, "hole_density_of_states_mass_mₑ": 5.1, "effective_density_of_valence_states_at_300_K_per_cm3": 2.9e+20, "valence_top_at": "near k = (−0.3, 0.07, 0.27)", "distance_to_the_next_valence_band_eV": 0.17}, "ground_state": {"method": "r²SCAN", "program": "dft", "energy_above_hull_meV_per_atom": 10, "magnetic_order": "none"}, "notes_on_the_results": {"notes": ["HSE06 puts the valence top at Γ, so the holes' masses may differ from these."]}, "run_times": {"this_property": ["r²SCAN single point with band energies, 5 runs (10 atoms, 48 k-points): from 16 s (bands at 141 k-points) to 24 s (bands at 320 k-points) on 16 vCPUs (AMD EPYC), summing to 1.7 min.", "r²SCAN single point with band energies (10 atoms, 48 k-points, bands at 1 k-point): 15 s on 4 vCPUs (AMD EPYC).", "BoltzTraP2, band interpolation and Boltzmann transport (10 atoms, 5 bands, 660 irreducible k-points): 9 s on 4 vCPUs (AMD EPYC).", "Together these used 29 vCPU-minutes."]}}